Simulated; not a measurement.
{"series": "Cu at the grain boundaries of W (bcc)", "what_changes": "the boundary", "about": "These values are gathered from the members' own records, and the series may have further members that aren't given here. A pair of members is compared in the methods that have both. The methods disagree on it if two put it in opposite orders, each by more than any stated margin, and it's otherwise too close to tell if one is within that margin. Signs are counted likewise. A percentage is null where the mean size is within the margin. Agreement between methods doesn't show that they're right.", "quantities": [{"quantity": "segregation energy, in eV: the guest's lowest form at the boundary less its lowest in the bulk, so negative where it's bound", "methods_and_checks": ["r²SCAN relaxations, from a learned potential's search, with the other methods as single points on those structures, scaled to their own lattices. They're at 0 K, with one guest in a small periodic cell. In our tests on 14 cases in metals, twice the area moved the lowest segregation energy by 0.04 eV on average (6% of the mean size, and at most 0.20 eV), and the change in the work of separation by 0.05 eV on average (5% of the mean size, and at most 0.39 eV). Harder searches on other potentials found a form over 0.05 eV lower, in the bulk or at the boundary, in none of 40 random cases, and on the faces in 1 of 40. This sort missed its lab check, of segregation energies in metals. Differences between guests' enthalpies in one metal were off by 0.43 eV, or 139% of their measured size. The median of three of our higher-energy boundaries stood for a polycrystal. Ours is the lowest site's energy at 0 K, while a measurement is made hot, and averages over many sites."], "members": [{"member": "Σ3 (112)[1-10] symmetric tilt boundary", "r²SCAN": -0.45, "PBEsol": -0.38, "RPBE": -0.37}, {"member": "Σ5 (310)[001] symmetric tilt boundary", "r²SCAN": -0.75, "PBEsol": -0.71, "RPBE": -0.65}, {"member": "Σ3 (111)[1-10] symmetric tilt boundary", "r²SCAN": -1.49, "PBEsol": -1.3, "RPBE": -1.15}, {"member": "Σ9 (114)[1-10] symmetric tilt boundary", "r²SCAN": -1.26, "PBEsol": -1.17, "RPBE": -1.02}, {"member": "Σ5 (210)[001] symmetric tilt boundary", "r²SCAN": -1.68, "PBEsol": -1.57, "RPBE": -1.46}], "agreement": {"margin": 0.05, "all methods": {"on_each_member's_sign": {"agree": 5, "disagree": 0}, "on_each_pair's_order": {"agree": 10, "disagree": 0}}, "PBEsol against r²SCAN": {"on_each_member's_sign": {"agree": 5, "disagree": 0}, "on_each_pair's_order": {"agree": 10, "disagree": 0}, "mean_difference": 0.1, "mean_absolute_difference_as_percent_of_the_mean_size": 8.9, "mean_absolute_difference_in_changes_between_members_as_percent_of_their_mean_size": 10.6}, "RPBE against r²SCAN": {"on_each_member's_sign": {"agree": 5, "disagree": 0}, "on_each_pair's_order": {"agree": 10, "disagree": 0}, "mean_difference": 0.196, "mean_absolute_difference_as_percent_of_the_mean_size": 17.4, "mean_absolute_difference_in_changes_between_members_as_percent_of_their_mean_size": 20.6}}}, {"quantity": "change in the ideal work of separation, in eV for each guest, when the boundary is parted into two free faces, with the guest in its lowest form on or just under either face", "methods_and_checks": ["r²SCAN relaxations, from a learned potential's search, with the other methods as single points on those structures, scaled to their own lattices. They're at 0 K, with one guest in a small periodic cell. In our tests on 14 cases in metals, twice the area moved the lowest segregation energy by 0.04 eV on average (6% of the mean size, and at most 0.20 eV), and the change in the work of separation by 0.05 eV on average (5% of the mean size, and at most 0.39 eV). Harder searches on other potentials found a form over 0.05 eV lower, in the bulk or at the boundary, in none of 40 random cases, and on the faces in 1 of 40. This sort passed its lab check, of the sign of a guest's effect on cohesion in metals. Most of those measurements are loose, and the size of the change is unchecked."], "members": [{"member": "Σ3 (112)[1-10] symmetric tilt boundary", "r²SCAN": -1.25, "PBEsol": -1.23, "RPBE": -1.32}, {"member": "Σ5 (310)[001] symmetric tilt boundary", "r²SCAN": -1.5, "PBEsol": -1.44, "RPBE": -1.49}, {"member": "Σ3 (111)[1-10] symmetric tilt boundary", "r²SCAN": -0.5, "PBEsol": -0.54, "RPBE": -0.72}, {"member": "Σ9 (114)[1-10] symmetric tilt boundary", "r²SCAN": -1.06, "PBEsol": -1.03, "RPBE": -1.17}, {"member": "Σ5 (210)[001] symmetric tilt boundary", "r²SCAN": -0.77, "PBEsol": -0.8, "RPBE": -0.88}], "agreement": {"margin": 0.05, "all methods": {"on_each_member's_sign": {"agree": 5, "disagree": 0}, "on_each_pair's_order": {"agree": 10, "disagree": 0}}, "PBEsol against r²SCAN": {"on_each_member's_sign": {"agree": 5, "disagree": 0}, "on_each_pair's_order": {"agree": 10, "disagree": 0}, "mean_difference": 0.008, "mean_absolute_difference_as_percent_of_the_mean_size": 3.5, "mean_absolute_difference_in_changes_between_members_as_percent_of_their_mean_size": 10.5}, "RPBE against r²SCAN": {"on_each_member's_sign": {"agree": 5, "disagree": 0}, "on_each_pair's_order": {"agree": 10, "disagree": 0}, "mean_difference": -0.1, "mean_absolute_difference_as_percent_of_the_mean_size": 10.2, "mean_absolute_difference_in_changes_between_members_as_percent_of_their_mean_size": 20.2}}}]}